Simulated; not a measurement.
{"property": "nucleation of a metal on a surface: a small cluster, flat against heaped", "metal": "Sb", "atoms": 2, "substrate": "monolayer MoTe₂", "series": ["Sb clusters on monolayer MoTe₂, by the number of atoms", "Clusters of 2 atoms on monolayer MoTe₂, by the metal", "Clusters of 2 Sb atoms, by the substrate"], "slab": "It's one free-standing layer. Its cell has 48 atoms.", "method": "Plane-wave PAW DFT, with a dipole correction, a 2×2 k-mesh and 0.03 eV of Gaussian smearing, from which the energies are extrapolated to none. r²SCAN+rVV10 (cutoff 450 eV) chose the structures. PBEsol (420 eV) and rev-vdW-DF2 (420 eV) relaxed those again wherever they give a value, with no wider search. Each of these has its own lattice constant. HSE06+D3(BJ) (420 eV) gives single points on r²SCAN+rVV10's structures. In the DFT code each final energy had a search for lower electronic states with collinear spins, which doesn't try every magnetic order. There is no spin–orbit, zero-point or thermal term, and no vibrations were calculated. The free atom is in each method's lowest state, which needn't be the real atom's.", "search": "The learned potentials PET-MAD-S v1.6.0 and PET-OMat-S v1.0.0 (with D3) and a third one relaxed 350 random, grown and altered starts, and any that split or came within 4.3 Å of its periodic image was dropped. r²SCAN+rVV10 at 450 eV on a 1×1 k-mesh shifted off Γ began to relax 9 of their low structures, and went on with 5, of which 3 had the full settings. A potential also chose some of the relaxations' steps, but every structure here ends on DFT's own forces (at most 0.06 eV/Å, or 0.08 in the other relaxed methods).", "definitions": "A cluster is heaped if an atom sits on top of others, or stands over 1.2 Å above one and clearly further from the slab, so an upright one counts. Any other is called flat, and can be tilted, puckered or even three-dimensional. Either may be a saddle. One under which a bond of the slab has parted counts apart, as reacted. Reactions, alloying and defects weren't searched for. But for their difference, the energies are of the lower of flat and heaped, and a positive binding is a gain.", "known_errors": "This method missed our own marks against measurements. In r²SCAN+rVV10, dimers' binding on metals had a median error of 47% (0.09 eV; always guessing the measured median gives 34%), too strong in 6 of 14, with the right sign in 10 of 11 changes over 0.1 eV. Lone atoms' binding, nearly all on metals, had a median error of 26% (0.53 eV; always guessing the measured median gives 15%), too strong in 21 of 26, with the right sign in 48 of 62 changes over 0.1 eV. Whether the flat cluster of six is the lower gave the observed wetting in 50 of 59 pairs, and wrongly said 'wets' in 9 and 'does not wet' in 0, while guessing that metals alone are wetted gets 50. No nitride, silica or passivated face was among these. A search of twice the effort from another seed, on 25 random pairs of this sort, ended over 0.1 eV lower for 8 of 129 structures and as much higher for 1 (by at most 1.2 eV, or 11% of that one's binding against free atoms). It found 6 forms that the first hadn't, and missed 3. With a denser mesh (and a metal one layer thicker) or a wider sheet, the binding per atom of 12 clusters of four against free atoms moved by at most 0.09 eV (2%). Heaped less flat moved by at most 0.11 eV (10% of its mean size), but for one case whose new search missed the lowest heap, by 2.0 eV.", "energies_eV": {"heaped less flat, for the whole cluster (positive if flat is lower)": {"r²SCAN+rVV10": 0.08, "PBEsol": 0.05, "HSE06+D3(BJ)": 0.18}, "binding per atom, against lone adatoms": {"r²SCAN+rVV10": 1.2, "PBEsol": 1.28, "rev-vdW-DF2": 1.28, "HSE06+D3(BJ)": 1.12}, "binding of the last atom, against a lone adatom": {"r²SCAN+rVV10": 2.41, "PBEsol": 2.56, "rev-vdW-DF2": 2.56, "HSE06+D3(BJ)": 2.23}, "binding per atom, against free atoms": {"r²SCAN+rVV10": 1.61, "PBEsol": 1.89, "rev-vdW-DF2": 1.85, "HSE06+D3(BJ)": 1.8}}, "agreement_on_the_sign": {"heaped less flat, for the whole cluster (positive if flat is lower)": "too close to tell, as a value is within 0.05 eV of zero", "binding per atom, against lone adatoms": "all 4 methods agree"}, "changes_of_form": ["In rev-vdW-DF2 the heaped cluster became flat."], "structures_in_r²SCAN+rVV10": {"surface_cell_ang": [[14.16, 0.0], [7.08, 12.26]], "flat": {"shape": "a line", "raised_atoms": 0, "distances_between_neighbours_ang": [2.49], "each_atom's_nearest_in_the_slab_ang": ["Te 3.80", "Te 3.73"], "heights_over_the_clean_slab's_highest_atom_but_H_ang": [3.36, 3.66], "largest_move_of_a_slab_atom_but_H_ang": 0.02, "bader_charge_e": 0.0, "atoms'_Hirshfeld_moments_muB": [0.0, 0.0], "moment_of_the_cell_muB": 0.0, "highest_filled_and_lowest_empty_level_on_the_mesh_from_the_vacuum_eV": [-5.23, -3.86], "binding_within_the_cluster_lifted_off_and_frozen_eV": 2.82, "binding_of_that_frozen_cluster_to_the_slab_eV": 0.39, "distance_to_its_periodic_image_ang": 12.1, "atoms_from_its_middle_ang": ["Sb 1.08 -0.61 -0.15", "Sb -1.08 0.61 0.15"], "nearest_slab_atoms_ang": ["Te -1.67 0.98 -3.52", "Te 1.89 0.98 -3.51", "Te 0.11 -2.11 -3.51"]}, "heaped": {"shape": "a line", "raised_atoms": 1, "distances_between_neighbours_ang": [2.49], "each_atom's_nearest_in_the_slab_ang": ["Te 4.97", "Te 3.57"], "heights_over_the_clean_slab's_highest_atom_but_H_ang": [4.88, 3.28], "largest_move_of_a_slab_atom_but_H_ang": 0.02, "bader_charge_e": -0.01, "atoms'_Hirshfeld_moments_muB": [0.0, 0.0], "moment_of_the_cell_muB": 0.0, "highest_filled_and_lowest_empty_level_on_the_mesh_from_the_vacuum_eV": [-5.26, -3.88], "binding_within_the_cluster_lifted_off_and_frozen_eV": 2.82, "binding_of_that_frozen_cluster_to_the_slab_eV": 0.31, "distance_to_its_periodic_image_ang": 12.4, "atoms_from_its_middle_ang": ["Sb -0.69 0.65 0.80", "Sb 0.69 -0.65 -0.80"], "nearest_slab_atoms_ang": ["Te -0.58 -0.20 -4.10", "Te 2.97 -0.20 -4.08"]}}, "states_in_HSE06+D3(BJ)": {"flat": {"moment_of_the_cell_muB": 0.0, "highest_filled_and_lowest_empty_level_on_the_mesh_from_the_vacuum_eV": [-5.38, -3.65]}, "heaped": {"moment_of_the_cell_muB": 0.0, "highest_filled_and_lowest_empty_level_on_the_mesh_from_the_vacuum_eV": [-5.41, -3.68]}, "clean slab": {"band_edges_from_the_vacuum_on_a_3x3_mesh_through_Gamma_eV": [-5.21, -3.7]}, "D3's_part_of_heaped_less_flat_which_can_jump_with_coordination_eV": 0.17}, "lone_adatom": {"binding_against_the_free_atom_eV": {"r²SCAN+rVV10": 0.4, "PBEsol": 0.61, "rev-vdW-DF2": 0.57, "HSE06+D3(BJ)": 0.68}, "in_r²SCAN+rVV10": {"each_atom's_nearest_in_the_slab_ang": ["Te 2.70"], "heights_over_the_clean_slab's_highest_atom_but_H_ang": [2.57], "largest_move_of_a_slab_atom_but_H_ang": 0.12, "bader_charge_e": -0.01, "atoms'_Hirshfeld_moments_muB": [0.9], "moment_of_the_cell_muB": 1.0, "highest_filled_and_lowest_empty_level_on_the_mesh_from_the_vacuum_eV": [-4.6, -4.15]}}, "free_atom's_unpaired_electrons": {"r²SCAN+rVV10": 3.0, "PBEsol": 3.0, "rev-vdW-DF2": 3.0, "HSE06+D3(BJ)": 3.0}, "clean_slab_in_r²SCAN+rVV10": {"band_edges_from_the_vacuum_on_a_3x3_mesh_through_Gamma_eV": [-5.07, -3.9]}, "run_times": ["relaxations with a learned potential, and not DFT, 5 runs (49 to 50 atoms): 1 to 7 s each on one shared H100.", "search for a cluster's structures on the learned potential PET-MAD-S v1.6.0, 2 runs (49 to 50 atoms): 89 to 113 s each on 8 vCPUs (Intel Xeon).", "search for a cluster's structures on the learned potential PET-OMat-S v1.0.0, 2 runs (49 to 50 atoms): 90 to 115 s each on 8 vCPUs (AMD EPYC, Intel Xeon).", "r²SCAN+rVV10 points of a first look at a cluster, in the DFT code, 6 runs (49 to 50 atoms): 11 to 22 s each on one H100.", "r²SCAN+rVV10 points of a first look at a cluster (first steps chosen on PET-MAD-S v1.6.0, corrected to them), in the DFT code, 5 runs (49 to 50 atoms): 18 to 23 s each on one H100.", "r²SCAN+rVV10 points of a first look at a cluster (first steps chosen on PET-OMat-S v1.0.0, corrected to them), in the DFT code, 4 runs (49 to 50 atoms): 17 to 34 s each on one H100.", "r²SCAN+rVV10 points that relax a cluster, in the DFT code, 2 runs (49 to 50 atoms): 10 to 15 s each on one H100.", "r²SCAN+rVV10 points that relax a cluster, with the search for lower states, in the DFT code, 3 runs (49 to 50 atoms): 26 s each on one H100.", "r²SCAN+rVV10 points that relax a cluster, with the search for lower states (first steps chosen on PET-OMat-S v1.0.0, corrected to them), in the DFT code (50 atoms): 28 s on one H100.", "PBEsol points that relax a cluster, with the search for lower states, in the DFT code, 2 runs (50 atoms): 18 to 25 s each on one H100.", "rev-vdW-DF2 points that relax a cluster, with the search for lower states, in the DFT code, 2 runs (50 atoms): 19 to 34 s each on one H100.", "HSE06+D3(BJ) single point of a cluster on its slab, with the search for lower states, in the DFT code, 3 runs (49 to 50 atoms): 58 to 88 s each on one H100.", "r²SCAN+rVV10 single points of a cluster lifted off its slab, with the search for lower states, in the DFT code, 2 runs (2 atoms): 9 s each on one H100.", "r²SCAN+rVV10 scan of a sheet's lattice constant in the DFT code (3 atoms): 17 s on 8 vCPUs (AMD EPYC).", "r²SCAN+rVV10 relaxation of a clean slab (48 atoms): 267 s on 16 vCPUs (AMD EPYC).", "test of whether clusters break a slab's bonds, on the learned potential PET-MAD-S v1.6.0 (52 atoms): 66 s on 4 vCPUs (Intel Xeon).", "test of whether clusters break a slab's bonds, on the learned potential PET-OMat-S v1.0.0 (52 atoms): 52 s on 4 vCPUs (Intel Xeon).", "drawing of a cluster's random starts, 14 runs (49 to 54 atoms): 2 to 4 s each on 4 vCPUs (AMD EPYC, Intel Xeon).", "r²SCAN+rVV10 points that relax a cluster (first steps chosen on PET-MAD-S v1.6.0, corrected to them), in the DFT code, 2 runs (49 atoms): 21 to 23 s each on one H100.", "r²SCAN+rVV10 points that relax a cluster, with the search for lower states (first steps chosen on PET-MAD-S v1.6.0, corrected to them), in the DFT code (49 atoms): 41 s on one H100.", "PBEsol scan of a sheet's lattice constant in the DFT code (3 atoms): 17 s on 8 vCPUs (AMD EPYC).", "PBEsol relaxation of a clean slab, 2 runs (48 atoms): 13 to 83 s each on 16 vCPUs (AMD EPYC).", "PBEsol points that relax a cluster, with the search for lower states (first steps chosen on PET-MAD-S v1.6.0, corrected to them), in the DFT code (49 atoms): 79 s on one H100.", "rev-vdW-DF2 scan of a sheet's lattice constant in the DFT code (3 atoms): 22 s on 8 vCPUs (AMD EPYC).", "rev-vdW-DF2 relaxation of a clean slab, 2 runs (48 atoms): 18 to 296 s each on 16 vCPUs (AMD EPYC, Intel Xeon).", "rev-vdW-DF2 points that relax a cluster, with the search for lower states (first steps chosen on PET-MAD-S v1.6.0, corrected to them), in the DFT code (49 atoms): 29 s on one H100.", "r²SCAN+rVV10 single point of a clean slab, with the search for lower states, in the DFT code (48 atoms): 233 s on 16 vCPUs (AMD EPYC).", "r²SCAN+rVV10 states of a free atom in the DFT code (1 atoms): 40 s on 8 vCPUs (AMD EPYC).", "r²SCAN+rVV10 single point of a clean slab, for its band edges, in the DFT code (48 atoms): 7 s on one H200.", "PBEsol single point of a clean slab, with the search for lower states, in the DFT code (48 atoms): 52 s on 16 vCPUs (AMD EPYC).", "PBEsol states of a free atom in the DFT code (1 atoms): 12 s on 8 vCPUs (AMD EPYC).", "rev-vdW-DF2 single point of a clean slab, with the search for lower states, in the DFT code (48 atoms): 66 s on 16 vCPUs (AMD EPYC).", "rev-vdW-DF2 states of a free atom in the DFT code (1 atoms): 35 s on 8 vCPUs (Intel Xeon).", "HSE06+D3(BJ) single point of a clean slab, with the search for lower states, in the DFT code (48 atoms): 43 s on one H200.", "HSE06+D3(BJ) states of a free atom in the DFT code (1 atoms): 36 s on 8 vCPUs (Intel Xeon).", "HSE06+D3(BJ) single point of a clean slab, for its band edges, in the DFT code (48 atoms): 14 s on one H200."]}